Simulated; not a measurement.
{"formula": "Gd2Ir2Be", "space_group": "Immm", "property": "orbital make-up of the electronic states", "method": {"name": "r²SCAN, with Löwdin's projections of the states", "program": "our DFT code", "known_error": "In our tests on 61 crystals, our DFT code and VASP agreed within 0.05 eV on a centre and 1 point on a share nine times in ten, but another choice of orbitals often changes a share by 10 to 60% of itself, and typically moves a centre by 0.1 eV, or by 0.3 for an early metal's d and 0.7 for a metal's p."}, "notes": ["Our DFT code projects the states on free atoms' orbitals, made orthogonal by Löwdin's method, and our own script averages over energy, so counts and shares are approximate.", "A shell's centre is the mean energy of the middle 80% of its filled states, over all its element's atoms, and its marks are the means around their 10% and 90% points. Its count includes its share of the bonds, so a formally empty shell has one too.", "r²SCAN puts Gd's filled 4f states about 3 eV too high, and its empty ones too low.", "Energies are from the Fermi level, and states are counted down to −12 eV, or −17 for Gd 5d. A shell may have gaps between its marks, so its centre is a mean and needn't be a level. Weight in a distant band can pull a mark far out, and the centre too.", "Densities of states are of both spins, and are converged to about 5%, except beside narrow peaks and in dips. Those at the Fermi level are averaged over about 0.1 eV, so beside a steep edge they take in its tail.", "The rest of the states lies in shells that aren't named, such as most elements' outer s, or in no orbital, as between the atoms. Most metals' empty p shells aren't projected on, so their neighbours' counts and shares take in part of that weight.", "The d shell of Gd is wide enough to take in part of the neighbours' states, so its weight in the filled states and at the Fermi level can be too high.", "These states are calculated without spin–orbit coupling, which would split Gd 4f and Ir 5d.", "The remaining notes are on the crystal's structure and ground state.", "r²SCAN can choose the wrong magnetic order in a metal."], "values": {"filled_shells": {"Gd 5d": {"electrons_per_atom": 2.1, "centre_eV": -2.71, "lower_mark_eV": -4.9, "upper_mark_eV": -0.5}, "Gd 4f": {"electrons_per_atom": 7.1, "centre_eV": -5.0, "lower_mark_eV": -5.1, "upper_mark_eV": -4.9}, "Ir 5d": {"electrons_per_atom": 8.0, "centre_eV": -2.72, "lower_mark_eV": -4.3, "upper_mark_eV": -1.3}}, "states_at_the_fermi_level_per_eV_per_atom": 0.44, "mean_states_per_eV_per_atom_in_ranges_from_the_fermi_level": {"−1.5 to 0 eV": 0.57, "−0.3 to 0 eV": 0.45, "0 to 0.3 eV": 0.46, "0 to 1.5 eV": 0.63}, "shares_at_the_fermi_level_percent": {"Gd 5d": 42, "Ir 5d": 24, "Gd 4f": 2, "the rest": 32}, "states_at_the_fermi_level_per_eV_per_atom_of_its_element": {"Gd 5d": 0.46, "Gd 4f": 0.026, "Ir 5d": 0.26}}, "structure": {"cell": {"a": 3.784, "b": 5.803, "c": 8.691}, "sites": [["Gd", "4i", 0, 0, 0.3048], ["Ir", "4g", 0, 0.2436, 0], ["Be", "2b", 0, 0.5, 0.5]], "relaxed_in": "r²SCAN", "starting_structure": "a guess, made by putting other elements into another crystal's structure, and relaxing or resizing it with learned potentials"}, "ground_state": {"method": "r²SCAN", "program": "our DFT code", "energy_above_hull_meV_per_atom": 0, "magnetic_order": "ferromagnetic"}, "notes_on_the_results": {"notes": ["Within 1.5 eV of the Fermi level the density of states, per eV and atom and averaged over about 0.1 eV, is highest (0.89) at the upper end of that range. Within 1.5 eV of the Fermi level it is lowest (0.44) at −0.05 eV."]}, "run_times": {"this_property": ["Our DFT code, r²SCAN single point with density of states (5 atoms, 11×11×11 k-mesh, 21×21×21 k-mesh for the density of states, spin-polarised): 45 s on 16 vCPUs (AMD EPYC)."]}}